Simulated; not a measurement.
{"material": "P4₂/mnm SnO₂(100) on Pnnm RuP₂(010)", "family": "junctions of semiconductors and insulators", "design": {"substrate": "RuP2", "film": "SnO2", "fit": 1}, "method": "One abrupt interface between two stoichiometric slabs in vacuum, at 0 K, with the film strained to the substrate. Indices are on the axes of each space group's standard setting. Each crystal was relaxed beforehand in r²SCAN+rVV10 in VASP. The learned potential PET-MAD ranked its faces and endings, and with D3 chose the arrangement, and but for magnetic metals and some other magnets set the film's thinning and inner displacements and each slab's far face, which DFT holds as they are. r²SCAN+rVV10 in our DFT code (PAW, 480 eV, dipole correction) relaxed up to 6 Å on each side of the interface, and the same atoms of each slab alone, for up to three pairs of endings. The values are those of the pair with the highest work of separation less the cost of its two cuts, which is the potential's less what the bare slabs gain in DFT. Band edges are those of the unstrained bulk crystals in HSE06, plus any spin–orbit shift from r²SCAN in VASP, lined up by the atoms' potentials in each slab's middle, and followed to the interface along any field there.", "check_against_measurements": {"summary": "The valence offsets were compared with published measurements on 103 pairs, whatever face was measured, and the conduction offsets on 40, many of them derived from measured gaps. They were 0.91 and 0.93 eV off (root mean square). Half of the valence offsets were within 0.38 eV, but 19 missed by over 1 eV, and the worst by 3.9 eV. Sorted afterwards, those with a face that is said to be made neutral by a partly filled plane, or with a warning of a field, did no better than predicting no change, and those with a gap of over 6 eV were about 1.2 eV off. The work and the dipole are unchecked. About a fifth of the library was added after this comparison: most of its magnets, ordered alloys and semimetals, every crystal of over 24 atoms, and those with Pr, Nd or a noble gas.", "properties": {"valence offset": {"bar": "missed, with a mean error in a change of 0.92 eV, against a bar of 0.35 and 1.76 for predicting no change", "least_change_taken_as_resolved": "0.95 eV"}, "conduction offset": {"bar": "missed, with a mean error in a change of 0.70 eV, against a bar of 0.35 and 1.42 for predicting no change", "least_change_taken_as_resolved": "0.95 eV"}}}, "warnings": ["Nothing tests how far the two crystals would react in time, or whether this interface could be grown. Other faces, endings or oxygen contents can give very different values."], "caution": "Some of these results are doubtful; see the notes after them.", "substrate": {"formula": "RuP2", "space_group": "Pnnm", "lattice_lengths_A": [5.105, 5.891, 2.889], "face": "(010)", "cells_in_the_ending": 1, "outer_planes_before_relaxing": "P, Ru at 0.7 Å, P at 1.5 Å, P at 2.9 Å", "on_the_relaxed_bare_face": "each element's outermost atom lies at a depth of 0.0 Å for P and 0.9 Å for Ru", "hse06_gap_eV": 1.05, "r2scan_rvv10_gap_without_spin_orbit_coupling_eV": 0.61, "spin_orbit_coupling_included": true, "bare_ionisation_energy_eV": 6.23, "bare_electron_affinity_eV": 5.19}, "film": {"formula": "SnO2", "space_group": "P4_2/mnm", "lattice_lengths_A": [4.752, 4.752, 3.205], "face": "(100)", "cells_in_the_ending": 1, "outer_planes_before_relaxing": "O, Sn at 0.9 Å, O at 1.8 Å, O at 2.4 Å", "on_the_relaxed_bare_face": "each element's outermost atom lies at a depth of 0.0 Å for O and 1.0 Å for Sn", "note": "The lattice lengths are the unstrained crystal's, and the bare levels the strained film's.", "hse06_gap_eV": 2.85, "r2scan_rvv10_gap_without_spin_orbit_coupling_eV": 1.75, "spin_orbit_coupling_included": true, "bare_ionisation_energy_eV": 9.36, "bare_electron_affinity_eV": 6.51}, "fit": "5 cells of SnO₂(100) on 5 of RuP₂(010), with [012] along [10-2], in 73.7 Å² and 240 atoms; the film is strained by +0.4% and −3.5% in the plane and +1.9% along its normal", "values": {"valence_offset_eV": -1.96, "conduction_offset_eV": -0.15, "work_of_separation_J_per_m2": 1.78, "shortest_distance_across_A": 1.56, "interface_dipole_eV": 1.17, "alignment": "between types I and II, as the two conduction edges are nearly level"}, "standard_errors": {}, "definitions": {"valence_offset_eV": "The film's valence edge less the substrate's.", "conduction_offset_eV": "The film's conduction edge less the substrate's.", "work_of_separation_J_per_m2": "The energy to part the interface into two relaxed slabs, with the film still strained.", "shortest_distance_across_A": "The shortest distance between an atom of the substrate and one of the film.", "interface_dipole_eV": "How far joining raises the film's levels against the substrate's, from where a common vacuum level puts them."}, "search": ["the learned potential PET-MAD, with D3's dispersion, relaxed 32 placings, and has a work of separation of 1.93 J/m² for this one", "RuP₂ ends, before relaxing and in one cell of its face, in P, Ru at 0.7 Å, P at 1.5 Å, P at 2.9 Å", "SnO₂ ends, before relaxing and in one cell of its face, in O, Sn at 0.9 Å, O at 1.8 Å, O at 2.4 Å"], "other_endings": [], "bonding": "shortest distance across 1.56 Å (O–P, the film's atom first); contacts within 1.17 times their covalent radii and 0.7 Å of both atoms' shortest: O–P 4.1 per nm² at 1.56–1.57 Å, O–Ru 2.7 per nm² at 2.18–2.33 Å, Sn–P 2.7 per nm² at 2.55–2.68 Å, Sn–Ru 2.7 per nm² at 2.74–3.05 Å", "structure": {"cell_A": [[-5.778, 5.105, 0.0], [-8.667, -5.105, 0.0], [0.0, 0.0, 56.0]], "symbols": "P Ru P P Ru P P Ru P P Ru P P Ru P P Ru P P Ru P P Ru P P Ru P P Ru P P Ru P P Ru P P Ru P P Ru P P Ru P P Ru P P Ru P P Ru P P Ru P P Ru P P Ru P P Ru P P Ru P P Ru P P Ru P P Ru P P Ru P P Ru P P Ru P P Ru P P Ru P P Ru P P Ru P P Ru P P Ru P P Ru P P Ru P P Ru P P Ru P P Ru P O Sn O O Sn O O Sn O O Sn O O Sn O O Sn O O Sn O O Sn O O Sn O O Sn O O Sn O O Sn O O Sn O O Sn O O Sn O O Sn O O Sn O O Sn O O Sn O O Sn O O Sn O O Sn O O Sn O O Sn O O Sn O O Sn O O Sn O O Sn O O Sn O O Sn O O Sn O O Sn O O Sn O O Sn O O Sn O O Sn O O Sn O O Sn O O Sn O O Sn O", "substrate_atoms": 120, "positions_from_the_learned_potential_A": [[-5.78, -0.81, 6.79], [-4.34, -2.52, 7.59], [-11.56, 0.86, 8.24], [-4.33, -1.72, 9.68], [-11.55, 0.0, 10.45], [-10.11, 1.72, 11.17], [-5.78, -0.83, 12.63], [-10.11, 2.55, 13.38], [-11.56, 0.83, 14.12], [-4.33, -1.72, 15.58], [-11.56, -0.0, 16.32], [-10.11, 1.72, 17.07], [-5.78, -0.83, 18.53], [-10.11, 2.55, 19.27], [-11.56, 0.83, 20.01], [-4.33, -1.72, 21.47], [-11.56, -0.0, 22.22], [-10.11, 1.72, 22.96], [-5.79, -0.82, 24.44], [-4.34, -2.54, 25.14], [-11.56, 0.82, 25.87], [-4.35, -1.62, 27.28], [-11.5, 0.06, 27.98], [-10.09, 1.79, 28.59], [-2.89, -0.81, 6.79], [-7.22, 2.59, 7.59], [-8.67, 0.86, 8.24], [-7.22, 3.39, 9.68], [-8.67, 0.0, 10.45], [-7.22, 1.72, 11.17], [-2.89, -0.83, 12.63], [-7.22, 2.55, 13.38], [-8.67, 0.83, 14.12], [-7.22, 3.38, 15.58], [-8.67, 0.0, 16.32], [-7.22, 1.72, 17.07], [-2.89, -0.83, 18.53], [-7.22, 2.55, 19.27], [-8.67, 0.83, 20.01], [-7.22, 3.38, 21.47], [-8.67, 0.0, 22.22], [-7.22, 1.72, 22.96], [-2.89, -0.83, 24.41], [-7.23, 2.55, 25.16], [-8.65, 0.84, 25.89], [-7.25, 3.44, 27.32], [-8.66, 0.08, 28.0], [-7.27, 1.76, 28.7], [-5.78, 4.3, 6.79], [-4.34, 2.59, 7.59], [-5.78, 0.86, 8.24], [-4.33, 3.39, 9.68], [-5.78, 0.0, 10.45], [-4.33, 1.72, 11.17], [-5.78, 4.28, 12.63], [-4.33, 2.55, 13.38], [-5.78, 0.83, 14.12], [-4.33, 3.38, 15.58], [-5.78, -0.0, 16.32], [-4.33, 1.72, 17.07], [-5.78, 4.28, 18.53], [-4.33, 2.55, 19.27], [-5.78, 0.83, 20.01], [-4.33, 3.38, 21.47], [-5.78, -0.0, 22.22], [-4.33, 1.72, 22.96], [-5.78, 4.29, 24.42], [-4.34, 2.56, 25.16], [-5.78, 0.84, 25.95], [-4.33, 3.44, 27.31], [-5.79, 0.08, 28.11], [-4.31, 1.78, 28.7], [-11.56, -0.81, 6.79], [-10.11, -2.52, 7.59], [-2.89, 0.86, 8.24], [-10.11, -1.72, 9.68], [-2.89, 0.0, 10.45], [-10.11, -3.39, 11.17], [-11.56, -0.83, 12.63], [-10.11, -2.55, 13.38], [-2.89, 0.83, 14.12], [-10.11, -1.72, 15.58], [-2.89, -0.0, 16.32], [-10.11, -3.38, 17.07], [-11.56, -0.83, 18.53], [-10.11, -2.55, 19.27], [-2.89, 0.83, 20.01], [-10.11, -1.72, 21.47], [-2.89, -0.0, 22.22], [-10.11, -3.38, 22.96], [-11.55, -0.83, 24.4], [-10.11, -2.56, 25.15], [-2.91, 0.85, 25.88], [-10.07, -1.65, 27.3], [-2.91, 0.07, 27.99], [-10.12, -3.38, 28.59], [-8.67, -0.81, 6.79], [-7.22, -2.52, 7.59], [-8.67, -4.25, 8.24], [-7.22, -1.72, 9.68], [-8.67, -5.1, 10.45], [-7.22, -3.39, 11.17], [-8.67, -0.83, 12.63], [-7.22, -2.55, 13.38], [-8.67, -4.28, 14.12], [-7.22, -1.72, 15.58], [0.0, 0.0, 16.32], [-7.22, -3.38, 17.07], [-8.67, -0.83, 18.53], [-7.22, -2.55, 19.27], [-8.67, -4.28, 20.01], [-7.22, -1.72, 21.47], [0.0, 0.0, 22.22], [-7.22, -3.38, 22.96], [-8.66, -0.84, 24.42], [-7.22, -2.56, 25.17], [-8.66, -4.28, 25.92], [-7.22, -1.72, 27.41], [-0.05, 0.03, 28.06], [-7.2, -3.44, 28.82], [-7.6, -4.05, 49.21], [-13.69, -0.59, 48.16], [-9.3, -4.39, 47.31], [-12.41, -0.29, 46.6], [-11.72, 1.44, 45.72], [-6.45, 4.18, 44.81], [-7.32, -3.99, 44.23], [-13.73, -0.6, 43.3], [-9.13, -4.35, 42.34], [-12.31, -0.27, 41.84], [-11.71, 1.44, 40.88], [-6.49, 4.17, 39.92], [-7.35, -4.0, 39.42], [-13.73, -0.6, 38.46], [-9.13, -4.35, 37.5], [-12.31, -0.27, 37.0], [-11.71, 1.44, 36.04], [-6.5, 4.17, 35.07], [-7.34, -3.94, 34.56], [-13.72, -0.58, 33.73], [-9.08, -4.32, 32.73], [-12.41, -0.24, 32.22], [-11.75, 1.39, 31.16], [-6.4, 4.4, 30.21], [-3.55, 0.04, 49.21], [-3.87, -1.61, 48.16], [-5.26, -0.31, 47.31], [-2.59, -1.31, 46.6], [-1.9, 0.42, 45.72], [-5.29, -1.94, 44.81], [-3.28, 0.1, 44.23], [-3.91, -1.62, 43.3], [-5.09, -0.27, 42.34], [-2.49, -1.29, 41.84], [-1.89, 0.42, 40.88], [-5.33, -1.95, 39.92], [-3.31, 0.09, 39.42], [-3.91, -1.62, 38.46], [-5.09, -0.27, 37.5], [-2.49, -1.29, 37.0], [-1.89, 0.42, 36.04], [-5.34, -1.94, 35.05], [-3.29, 0.06, 34.52], [-3.94, -1.65, 33.59], [-5.07, -0.26, 32.58], [-2.55, -1.35, 32.02], [-1.78, 0.39, 31.37], [-10.21, 2.35, 30.05], [-8.17, -0.98, 49.21], [-8.49, -2.63, 48.16], [-9.88, -1.33, 47.31], [-7.21, -2.33, 46.6], [-6.52, -0.6, 45.72], [-9.92, -2.96, 44.81], [-7.9, -0.92, 44.23], [-8.53, -2.64, 43.3], [-9.71, -1.29, 42.34], [-7.11, -2.31, 41.84], [-6.51, -0.6, 40.88], [-9.96, -2.97, 39.92], [-7.93, -0.93, 39.42], [-8.53, -2.64, 38.46], [-9.71, -1.29, 37.5], [-7.11, -2.31, 37.0], [-6.51, -0.6, 36.04], [-9.95, -2.96, 35.05], [-7.89, -0.87, 34.48], [-8.52, -2.58, 33.62], [-9.75, -1.3, 32.56], [-7.12, -2.26, 32.04], [-6.43, -0.58, 31.03], [-10.09, -2.96, 30.17], [-4.13, 3.1, 49.21], [-4.44, 1.45, 48.16], [-5.83, 2.75, 47.31], [-3.16, 1.75, 46.6], [-11.14, -1.62, 45.72], [-5.87, 1.12, 44.81], [-3.86, 3.16, 44.23], [-4.49, 1.44, 43.3], [-5.67, 2.8, 42.34], [-3.07, 1.78, 41.84], [-11.14, -1.62, 40.88], [-5.91, 1.11, 39.92], [-3.89, 3.15, 39.42], [-4.49, 1.44, 38.46], [-5.67, 2.8, 37.5], [-3.07, 1.78, 37.0], [-11.14, -1.62, 36.04], [-5.92, 1.11, 35.07], [-3.87, 3.12, 34.56], [-4.53, 1.4, 33.66], [-5.63, 2.8, 32.63], [-3.0, 1.68, 32.29], [-11.4, -1.71, 31.31], [-4.31, 2.42, 30.14], [-8.75, 2.08, 49.21], [-9.07, 0.43, 48.16], [-10.46, 1.73, 47.31], [-7.79, 0.73, 46.6], [-7.1, 2.46, 45.72], [-10.49, 0.1, 44.81], [-8.48, 2.14, 44.23], [-9.11, 0.42, 43.3], [-10.29, 1.77, 42.34], [-7.69, 0.75, 41.84], [-7.09, 2.46, 40.88], [-10.53, 0.09, 39.92], [-8.51, 2.13, 39.42], [-9.11, 0.42, 38.46], [-10.29, 1.77, 37.5], [-7.69, 0.75, 37.0], [-7.09, 2.46, 36.04], [-10.54, 0.09, 35.03], [-8.46, 2.13, 34.47], [-9.12, 0.43, 33.54], [-10.37, 1.75, 32.64], [-7.69, 0.78, 31.95], [-6.95, 2.55, 31.1], [-11.07, -0.24, 30.07]], "relaxed_positions_A": [[-5.78, -0.81, 6.79], [-4.34, -2.52, 7.59], [-11.56, 0.86, 8.24], [-4.33, -1.72, 9.68], [-11.55, 0.0, 10.45], [-10.11, 1.72, 11.17], [-5.78, -0.83, 12.63], [-10.11, 2.55, 13.38], [-11.56, 0.83, 14.12], [-4.33, -1.72, 15.58], [-11.56, 0.0, 16.32], [-10.11, 1.72, 17.07], [-5.78, -0.83, 18.53], [-10.11, 2.55, 19.27], [-11.56, 0.83, 20.01], [-4.33, -1.72, 21.47], [-11.56, 0.0, 22.22], [-10.11, 1.72, 22.96], [-5.79, -0.84, 24.43], [-4.32, -2.53, 25.14], [-11.51, 0.81, 25.89], [-4.3, -1.58, 27.3], [-11.29, 0.06, 27.98], [-10.06, 1.83, 28.63], [-2.89, -0.81, 6.79], [-7.22, 2.59, 7.59], [-8.67, 0.86, 8.24], [-7.22, 3.39, 9.68], [-8.67, 0.0, 10.45], [-7.22, 1.72, 11.17], [-2.89, -0.83, 12.63], [-7.22, 2.55, 13.38], [-8.67, 0.83, 14.12], [-7.22, 3.38, 15.58], [-8.67, 0.0, 16.32], [-7.22, 1.72, 17.07], [-2.89, -0.83, 18.53], [-7.22, 2.55, 19.27], [-8.67, 0.83, 20.01], [-7.22, 3.38, 21.47], [-8.67, 0.0, 22.22], [-7.22, 1.72, 22.96], [-2.89, -0.82, 24.41], [-7.23, 2.54, 25.16], [-8.64, 0.82, 25.89], [-7.32, 3.44, 27.34], [-8.59, 0.06, 27.99], [-7.24, 1.76, 28.73], [-5.78, 4.3, 6.79], [-4.34, 2.59, 7.59], [-5.78, 0.86, 8.24], [-4.33, 3.39, 9.68], [-5.78, 0.0, 10.45], [-4.33, 1.72, 11.17], [-5.78, 4.28, 12.63], [-4.33, 2.55, 13.38], [-5.78, 0.83, 14.12], [-4.33, 3.38, 15.58], [-5.78, 0.0, 16.32], [-4.33, 1.72, 17.07], [-5.78, 4.28, 18.53], [-4.33, 2.55, 19.27], [-5.78, 0.83, 20.01], [-4.33, 3.38, 21.47], [-5.78, 0.0, 22.22], [-4.33, 1.72, 22.96], [-5.8, 4.28, 24.42], [-4.35, 2.58, 25.14], [-5.78, 0.84, 25.93], [-4.34, 3.58, 27.33], [-5.81, 0.08, 28.1], [-4.35, 1.89, 28.67], [-11.56, -0.81, 6.79], [-10.11, -2.52, 7.59], [-2.89, 0.86, 8.24], [-10.11, -1.72, 9.68], [-2.89, 0.0, 10.45], [-10.11, -3.39, 11.17], [-11.56, -0.83, 12.63], [-10.11, -2.55, 13.38], [-2.89, 0.83, 14.12], [-10.11, -1.72, 15.58], [-2.89, 0.0, 16.32], [-10.11, -3.38, 17.07], [-11.56, -0.83, 18.53], [-10.11, -2.55, 19.27], [-2.89, 0.83, 20.01], [-10.11, -1.72, 21.47], [-2.89, 0.0, 22.22], [-10.11, -3.38, 22.96], [-11.55, -0.84, 24.39], [-10.1, -2.56, 25.13], [-2.92, 0.86, 25.89], [-10.04, -1.65, 27.25], [-2.98, 0.19, 28.08], [-10.07, -3.3, 28.63], [-8.67, -0.81, 6.79], [-7.22, -2.52, 7.59], [-8.67, -4.25, 8.24], [-7.22, -1.72, 9.68], [-8.67, -5.1, 10.45], [-7.22, -3.39, 11.17], [-8.67, -0.83, 12.63], [-7.22, -2.55, 13.38], [-8.67, -4.28, 14.12], [-7.22, -1.72, 15.58], [0.0, 0.0, 16.32], [-7.22, -3.38, 17.07], [-8.67, -0.83, 18.53], [-7.22, -2.55, 19.27], [-8.67, -4.28, 20.01], [-7.22, -1.72, 21.47], [0.0, 0.0, 22.22], [-7.22, -3.38, 22.96], [-8.65, -0.86, 24.41], [-7.21, -2.59, 25.18], [-8.71, -4.3, 25.95], [-7.19, -1.77, 27.43], [-0.26, 0.01, 28.08], [-7.19, -3.58, 28.78], [-7.59, -4.14, 49.15], [-13.68, -0.68, 48.1], [-9.29, -4.48, 47.24], [-12.4, -0.38, 46.54], [-11.71, 1.35, 45.66], [-6.44, 4.09, 44.74], [-7.31, -4.08, 44.16], [-13.72, -0.69, 43.24], [-9.12, -4.44, 42.28], [-12.3, -0.36, 41.78], [-11.7, 1.35, 40.82], [-6.48, 4.08, 39.86], [-7.34, -4.09, 39.36], [-13.72, -0.69, 38.4], [-9.12, -4.44, 37.43], [-12.3, -0.36, 36.94], [-11.7, 1.35, 35.97], [-6.47, 4.08, 35.06], [-7.31, -4.03, 34.53], [-13.79, -0.63, 33.6], [-9.13, -4.41, 32.62], [-12.38, -0.36, 32.18], [-11.75, 1.29, 31.15], [-6.43, 4.38, 30.26], [-3.54, -0.05, 49.15], [-3.85, -1.7, 48.1], [-5.24, -0.4, 47.24], [-2.58, -1.4, 46.54], [-1.89, 0.33, 45.66], [-5.28, -2.04, 44.74], [-3.27, 0.01, 44.16], [-3.9, -1.71, 43.24], [-5.08, -0.36, 42.28], [-2.48, -1.38, 41.78], [-1.88, 0.33, 40.82], [-5.32, -2.04, 39.86], [-3.3, -0.0, 39.36], [-3.9, -1.71, 38.4], [-5.08, -0.36, 37.43], [-2.48, -1.38, 36.94], [-1.88, 0.33, 35.97], [-5.3, -2.03, 35.03], [-3.3, -0.05, 34.54], [-3.92, -1.75, 33.55], [-5.01, -0.33, 32.53], [-2.53, -1.47, 32.07], [-2.48, 0.1, 30.78], [-10.19, 2.36, 30.09], [-8.16, -1.08, 49.15], [-8.48, -2.73, 48.1], [-9.87, -1.42, 47.24], [-7.2, -2.42, 46.54], [-6.51, -0.69, 45.66], [-9.9, -3.06, 44.74], [-7.89, -1.01, 44.16], [-8.52, -2.73, 43.24], [-9.7, -1.38, 42.28], [-7.1, -2.4, 41.78], [-6.5, -0.69, 40.82], [-9.94, -3.07, 39.86], [-7.92, -1.02, 39.36], [-8.52, -2.73, 38.4], [-9.7, -1.38, 37.43], [-7.1, -2.4, 36.94], [-6.5, -0.69, 35.97], [-9.94, -3.05, 35.02], [-7.86, -1.02, 34.43], [-8.54, -2.74, 33.51], [-9.71, -1.36, 32.55], [-7.06, -2.31, 31.98], [-6.41, -0.62, 31.01], [-9.98, -2.87, 30.14], [-4.12, 3.01, 49.15], [-4.43, 1.36, 48.1], [-5.82, 2.66, 47.24], [-3.15, 1.66, 46.54], [-11.13, -1.71, 45.66], [-5.86, 1.03, 44.74], [-3.85, 3.07, 44.16], [-4.48, 1.35, 43.24], [-5.66, 2.7, 42.28], [-3.06, 1.68, 41.78], [-11.12, -1.71, 40.82], [-5.9, 1.02, 39.86], [-3.88, 3.06, 39.36], [-4.48, 1.35, 38.4], [-5.66, 2.7, 37.43], [-3.06, 1.68, 36.94], [-11.12, -1.71, 35.97], [-5.89, 1.02, 35.03], [-3.87, 3.1, 34.51], [-4.44, 1.35, 33.63], [-5.62, 2.69, 32.65], [-2.97, 1.57, 32.21], [-11.29, -1.8, 31.31], [-4.35, 2.49, 30.12], [-8.74, 1.99, 49.15], [-9.05, 0.34, 48.1], [-10.44, 1.64, 47.24], [-7.78, 0.64, 46.54], [-7.09, 2.37, 45.66], [-10.48, 0.01, 44.74], [-8.47, 2.05, 44.16], [-9.1, 0.33, 43.24], [-10.28, 1.68, 42.28], [-7.68, 0.66, 41.78], [-7.08, 2.37, 40.82], [-10.52, -0.0, 39.86], [-8.5, 2.04, 39.36], [-9.1, 0.33, 38.4], [-10.28, 1.68, 37.43], [-7.68, 0.66, 36.94], [-7.08, 2.37, 35.97], [-10.48, 0.0, 35.03], [-8.46, 2.04, 34.47], [-9.06, 0.33, 33.51], [-10.37, 1.63, 32.65], [-7.66, 0.73, 31.92], [-6.87, 2.57, 31.12], [-10.9, -0.28, 30.09]], "largest_force_eV_per_A": 0.104}, "notes_on_the_results": {"warnings": ["The joined cell has rearranged, moving an atom of O in SnO₂ by 2.1 Å, and another search could end elsewhere.", "The crystals have begun to react or mix, and the values include that. These atoms have lost at least half of their shortest bonds to their own crystal, and are bonded to the other: 2 O of SnO₂ (from Sn to P)."]}, "run_times": ["structure search with the learned potential PET-MAD and D3 (240 atoms): 729 s on 16 vCPUs (AMD EPYC).", "r²SCAN+rVV10 potentials and edges of a bulk crystal in our DFT code, 2 runs (6 atoms): 6 s each on 16 vCPUs (AMD EPYC, Intel Xeon).", "HSE06 band edges of a bulk crystal in our DFT code, 2 runs (6 atoms): 5 s each on 16 vCPUs (AMD EPYC).", "r²SCAN+rVV10 relaxation of a slab in our DFT code, 3 runs (120 to 240 atoms): 101 to 1,820 s each on 16 vCPUs (AMD EPYC, Intel Xeon).", "r²SCAN+rVV10 single point of a slab in our DFT code, 3 runs (120 to 240 atoms): 59 to 350 s each on 16 vCPUs (AMD EPYC)."]}